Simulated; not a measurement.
{"property": "energy of a planar fault", "host": "Mo", "host_structure": "bcc", "fault": "coherent twin boundary on (1 1 2)", "condition": "−3% of normal strain", "series": ["The coherent twin boundary on (1 1 2) in bcc Mo, by normal strain"], "definition": "The energy is the excess over the perfect crystal, for each unit of the fault's area. The crystal is mirrored across the boundary. The strain lies along the normal, with the plane's lattice held, and the crystal free to shear. Every functional's energy is at r²SCAN's constant normal stress, and counts the work done against that, which is most of the strain's effect, so their agreement on it says little.", "method": "r²SCAN, with plane waves and PAW, in a periodic cell of 28 atoms with no vacuum, and two boundaries in its 35 Å. Its structure was searched for in the unstrained neutral crystal. The learned potential PET-MAD relaxed 28 shaken starts, of which 20 covered the two sides' translations, and 4 in cells doubled in the plane. r²SCAN relaxed the ideal structure, the potential's lowest and a shake of the best, with the atoms and the cell's third vector free. No atom was added or removed. The best was then shaken and relaxed again with the normal strain, so a quite different form that this favours would be missed. The plane waves faded out smoothly about a cutoff of 450 eV, with Gaussian smearing of 0.2 eV, and energies are taken to zero width. It was relaxed on 15×9×1 k-points, and its energy is on 30×18×3. The DFT code's search for lower electronic states ran on each final structure, and included magnetic ones. PBEsol, RPBE and LDA repeated it as single points on r²SCAN's structures, at 300, 300 and 300 eV. The structures were scaled by 0.993 for PBEsol, 1.008 for RPBE and 0.988 for LDA, which brings the pure host to that functional's own volume. There is no spin–orbit coupling, and no vibration or temperature. Neighbours are listed out to 3.33 Å, or to 1.22 times the nearest one's distance if that is more.", "known_errors": "Boundaries of this sort haven't been checked against measurements. Cells half as long again moved 14 faults' energies by 1.2 mJ/m² (0.5%) on average, and at most by 9 (2.5%). A search with about three times the starts changed none of 19 boundaries drawn at random. A metal's expansion is an estimate, corrected by the finer mesh's stress and a guessed stiffness, and can differ by 0.05 Å from its relaxed structure's. The effect of strain or of carriers hasn't been checked against measurements.", "fault_energy_mJ_per_m2": {"r2SCAN": 732, "PBEsol": 683, "RPBE": 648, "LDA": 676}, "agreement": "The methods agree on the sign. They span 84, or 12% of their mean size.", "at_the_fault_r2SCAN": {"energy_for_each_cell_of_the_plane_meV": 555.2, "area_of_that_cell_ang2": 12.16, "on_the_coarser_mesh_mJ_per_m2": 732, "expansion_along_the_normal_ang": 0.07, "nearest_inequivalent_atoms": [{"element": "Mo", "height_ang": -5.02, "neighbours_ang": "1 Mo at 2.645, 1 Mo at 2.659, 2 Mo at 2.707, 2 Mo at 2.714, 2 Mo at 2.729, 2 Mo at 3.097, 2 Mo at 3.131, 2 Mo at 3.138", "bader_charge_e": 0.0}, {"element": "Mo", "height_ang": -3.78, "neighbours_ang": "1 Mo at 2.622, 1 Mo at 2.653, 2 Mo at 2.707, 2 Mo at 2.720, 2 Mo at 2.729, 1 Mo at 3.077, 1 Mo at 3.086, 2 Mo at 3.125, 2 Mo at 3.131", "bader_charge_e": 0.02}, {"element": "Mo", "height_ang": -2.53, "neighbours_ang": "1 Mo at 2.645, 1 Mo at 2.675, 2 Mo at 2.695, 2 Mo at 2.720, 2 Mo at 2.729, 1 Mo at 3.098, 4 Mo at 3.123, 1 Mo at 3.133", "bader_charge_e": 0.0}, {"element": "Mo", "height_ang": -1.31, "neighbours_ang": "2 Mo at 2.624, 2 Mo at 2.695, 2 Mo at 2.729, 2 Mo at 2.753, 1 Mo at 3.077, 2 Mo at 3.122, 2 Mo at 3.143", "bader_charge_e": -0.02}, {"element": "Mo", "height_ang": 0.0, "neighbours_ang": "2 Mo at 2.676, 2 Mo at 2.729, 2 Mo at 2.748, 2 Mo at 2.753, 1 Mo at 3.127, 1 Mo at 3.133, 2 Mo at 3.143, 2 Mo at 3.149", "bader_charge_e": 0.0}, {"element": "Mo", "height_ang": 3.78, "neighbours_ang": "1 Mo at 2.622, 1 Mo at 2.653, 2 Mo at 2.707, 2 Mo at 2.720, 2 Mo at 2.729, 1 Mo at 3.079, 1 Mo at 3.086, 2 Mo at 3.126, 2 Mo at 3.131", "bader_charge_e": 0.02}, {"element": "Mo", "height_ang": 5.02, "neighbours_ang": "1 Mo at 2.645, 1 Mo at 2.659, 2 Mo at 2.707, 2 Mo at 2.713, 2 Mo at 2.729, 2 Mo at 3.096, 2 Mo at 3.131, 2 Mo at 3.138", "bader_charge_e": 0.0}]}, "perfect_crystal_r2SCAN": {"space_group": "Im-3m (229)", "unstrained_cell_to_which_the_indices_refer": {"a_ang": 3.151, "b_ang": 3.151, "c_ang": 3.151, "alpha": 90.0, "beta": 90.0, "gamma": 90.0}, "bulk_modulus_at_fixed_shape_and_sites_GPa": 272, "stress_xx_yy_zz_GPa_tension_positive": [-6.6, -6.0, -14.3], "atoms": [{"element": "Mo", "neighbours_ang": "2 Mo at 2.652, 4 Mo at 2.713, 2 Mo at 2.729, 2 Mo at 3.095, 4 Mo at 3.132", "bader_charge_e": 0.0}]}, "structure_r2SCAN": {"space_group": "Pmc2_1 (26)", "cell_ang": [[2.729, 0.0, 0.0], [0.0, 4.456, 0.0], [0.0, 0.0, 35.066]], "atoms_ang": ["Mo 1.810 -0.002 -0.046", "Mo 0.894 2.226 1.201", "Mo -0.022 -0.002 2.448", "Mo 1.797 2.226 3.702", "Mo 0.887 -0.002 4.941", "Mo -0.044 2.226 6.194", "Mo 1.776 -0.002 7.407", "Mo 0.833 2.226 8.721", "Mo 1.764 -0.002 10.033", "Mo -0.053 2.226 11.248", "Mo 0.876 -0.002 12.501", "Mo 1.787 2.226 13.739", "Mo -0.033 -0.002 14.993", "Mo 0.883 2.226 16.240", "Mo 1.799 -0.002 17.487", "Mo -0.013 2.226 18.734", "Mo 0.903 -0.002 19.981", "Mo 1.812 2.226 21.235", "Mo -0.006 -0.002 22.474", "Mo 0.924 2.226 23.727", "Mo 1.833 -0.002 24.941", "Mo 0.047 2.226 26.254", "Mo 1.845 -0.002 27.566", "Mo 0.934 2.226 28.781", "Mo 0.004 -0.002 30.034", "Mo 1.822 2.226 31.273", "Mo 0.913 -0.002 32.526", "Mo -0.003 2.226 33.774"]}, "run_times": ["r²SCAN relaxation of the perfect crystal, in the DFT code (1 atoms): 13 s on 8 vCPUs (AMD EPYC).", "a search of a boundary's structures on the learned potential PET-MAD (28 atoms): 36 s on 16 vCPUs (Intel Xeon).", "r²SCAN relaxation of a fault, with single points of it and of the perfect crystal, in the DFT code, in which at least one calculation stopped for want of memory (28 atoms): 1,728 s on 16 vCPUs (AMD EPYC).", "r²SCAN relaxation of a fault under its strain or carriers, with single points of it and of the perfect crystal, in the DFT code (28 atoms): 3,123 s on 16 vCPUs (Intel Xeon).", "PBEsol search for the perfect crystal's volume, in the DFT code (1 atoms): 5 s on 8 vCPUs (AMD EPYC).", "PBEsol single points on r²SCAN's structures, in the DFT code (28 atoms): 642 s on 16 vCPUs (Intel Xeon).", "RPBE search for the perfect crystal's volume, in the DFT code (1 atoms): 6 s on 8 vCPUs (AMD EPYC).", "RPBE single points on r²SCAN's structures, in the DFT code (28 atoms): 545 s on 16 vCPUs (Intel Xeon).", "LDA search for the perfect crystal's volume, in the DFT code (1 atoms): 5 s on 8 vCPUs (AMD EPYC).", "LDA single points on r²SCAN's structures, in the DFT code (28 atoms): 446 s on 16 vCPUs (Intel Xeon)."]}